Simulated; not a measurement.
{"reaction": "Sn(CH3)4 + HBr → Sn(CH3)3Br + CH4", "what": "Protolysis in the gas: the Br of HBr takes the place of CH3 on Sn, and that leaves with its H.", "about": "One reaction of two uncharged molecules in the gas. The first is a precursor for atomic layer or chemical vapour deposition, a fragment of one or the product of its earlier exchanges, and the other a co-reactant, etchant, by-product or radical that it may meet. Such reactions run where doses overlap, and are only analogues of those on a surface. The reaction was listed by rule, so the same pair may react faster in another way, and its molecules may never have been made. Each is taken as a monomer, though some, such as BH3 and many of Al's, dimerise. Formulas show which atoms are joined, and no multiple bonds.", "method": {"program": "PySCF 2.15.1, in Gaussian basis sets with density fitting. Elements beyond Kr have scalar-relativistic core potentials, and lighter ones no relativity.", "search": "The learned potential OrbMol-v2 searched each molecule's shapes, conformers and spins. It sought the path from random guesses with the bonds half made, and by drawing the free molecules together, and followed each saddle down on both sides. Isomers of one complex are taken to interconvert freely.", "structures": "The lowest few forms of each molecule and the lowest path's saddles were relaxed in ωB97X-D3(BJ), in def2-TZVP with def2-SVP on C and H. So were that path's intermediates, and the reactants' complex and the deepest one where the potential binds them by over 34 kJ/mol, in one whole spin. That functional also gave the harmonic vibrations (by finite differences), the dipoles, the Mayer bond orders and the Hirshfeld charges, whose free atoms are spherical, spin-restricted Hartree–Fock ones.", "energies": "Single points on those structures in def2-TZVPD, with no counterpoise correction. ωB97M-V is the main method, and each molecule has the spin that is lowest in it. Open shells are unrestricted, and so is a singlet saddle, pair's complex or molecule with a partly filled d shell, where ωB97X-D3(BJ) finds that lower. Those states were tested for stability only in that functional, from which the others start. The d⁰ molecules of Cr, Ru and Os were tested too, unless a doubt says otherwise, but are taken as open shells only where all four functionals prefer that by 8 kJ/mol or more, since exact exchange favours it. Other singlet molecules are restricted and untested. r²SCAN has no exact exchange, and usually puts barriers too low. Spin–orbit coupling is left out, but for the levels of free O, OH and halogen atoms, which are from separate first-order PBE0 runs in our DFT code.", "CCSD(T)": "On restricted Hartree–Fock orbitals with a frozen core, in def2-TZVPP, plus MP2's change on going to def2-QZVPP. It isn't extrapolated to a complete basis. Transition metals' outer s and p shells, and the d shells of Ga to Br and In to I, are correlated in these valence bases with no counterpoise correction, which overbinds their saddles and complexes (by up to 26 kJ/mol, or 39%, in a few tests in MP2).", "thermal_terms": "Ideal gases at 1 bar, of rigid rotors with unscaled harmonic vibrations, each in one conformer. The entropy of modes under about 100 cm⁻¹ is damped by Grimme's formula. All the methods share these terms.", "rates": "Transition-state theory from the free reactants over each saddle, with Eckart's tunnelling. That is in series with their meeting, as hard spheres 5 Å across, and with the products' parting, by detailed balance with such a meeting (or for a single product, with its falling apart at kT/h). They're forward rates, in the limit of high pressure, with any complex in a steady state. An error of 10 kJ/mol changes one eightfold at 300 °C. The shared entropies' error can be tenfold too, and isn't in the spread."}, "known_errors": ["Against measurements on small molecules, ωB97M-V missed three of our five marks. Its reaction enthalpies are off by 7 kJ/mol on average (8%) in 27 cases with no transition metal, which passed, and by 20 (24%) in 14 with one, which missed. Its 16 rates of abstraction are off threefold on average, which passed. Its 12 other rates are off twentyfold, and their changes between like cases by 106%, which missed. The worst are its only two of transition metals: Ti(NMe2)4 with NH3 is ten million times too slow, for no known reason, and Fe(CO)4 with H2, which changes spin, 20,000 times too fast. Its 20 activation energies are off by 7 kJ/mol (42%), which missed. In that order CCSD(T), which lacks that Ti case, is off by 6%, 16%, elevenfold, eightfold and 21%. Four more cases have no calculated rate. Nearly all the rates are of silanes and germanes, and none is of Mo, W, Ru, Rh or Ir, nor of an exchange between centres, a silylation, an addition to an oxo or a transfer of O.", "In 47 random cases with a rate, most of them small, a separate search from other random starts gave one over ten times higher in 1 (2%), by 300,000 times, and over ten times lower in 2.", "DFT refines only the potential's lowest saddle for a stage, unless that fails. "], "molecules": {"Sn(CH3)4": {"spin": "singlet", "reacting_bonds": ["Sn–C 2.14 Å, order 1.02"], "charges_e": ["Sn +0.52"], "dipole_D": 0.0, "symmetry_number": 12}, "HBr": {"spin": "singlet", "reacting_bonds": ["H–Br 1.42 Å, order 0.99"], "dipole_D": 0.95, "symmetry_number": 1}, "Sn(CH3)3Br": {"spin": "singlet", "reacting_bonds": ["Sn–Br 2.49 Å, order 0.92"], "charges_e": ["Sn +0.51"], "dipole_D": 3.41, "symmetry_number": 3}, "CH4": {"spin": "singlet", "reacting_bonds": ["H–C 1.10 Å, order 1.00"], "dipole_D": 0.0, "symmetry_number": 12}}, "reaction_enthalpy_at_298_K_kJ_mol": {"ωB97M-V": -141.8, "PW6B95-D3(BJ)": -148.4, "PBE0-D3(BJ)": -144.5, "r²SCAN-D4": -147.8, "CCSD(T)": -138.9, "range": "9.5 kJ/mol, 7% of their mean size", "signs": "agree"}, "of_which_zero_point_kJ_mol": 10.2, "reaction_entropy_at_298_K_J_mol_K": 1.4, "ωB97M-V_reaction_free_energy_at_1_bar_kJ_mol": {"100 °C": -142.3, "200 °C": -142.2, "300 °C": -141.8, "400 °C": -141.3}, "paths": [{"whole_spin": "singlet", "tries": 128, "path": "The lowest found. A lower one may exist.", "stages": [{"saddle_between": "the reactants' complex and the products' complex, by descents on the potential, whose saddle is like this one", "imaginary_mode_cm-1": "1062i", "enthalpy_over_the_free_reactants_at_298_K_kJ_mol": {"ωB97M-V": 76.1, "PW6B95-D3(BJ)": 70.6, "PBE0-D3(BJ)": 59.8, "r²SCAN-D4": 53.9, "CCSD(T)": 80.7, "range": "26.8 kJ/mol, 39% of their mean size", "signs": "agree"}, "of_which_zero_point_kJ_mol": 2.3, "entropy_at_298_K_J_mol_K": -133.3, "parting": ["Sn–C 2.31 Å, order 0.65", "H–Br 1.75 Å, order 0.51"], "forming": ["Sn–Br 3.24 Å, order 0.21", "H–C 1.39 Å, order 0.38"], "charge_on_the_first_reactants_atoms_e": 0.28, "structure_Å": "Sn 0.00 0.00 0.00; C 0.55 1.60 -1.30; H 0.41 1.32 -2.36; H 1.60 1.89 -1.15; H -0.08 2.48 -1.09; C -1.94 -0.68 -0.47; H -2.45 -1.02 0.45; H -1.87 -1.53 -1.16; H -2.52 0.13 -0.94; C 0.57 0.45 1.98; H 1.55 -0.01 2.19; H 0.64 1.54 2.12; H -0.15 0.02 2.69; C 1.56 -1.42 -0.94; H 1.18 -1.30 -1.96; H 2.41 -0.75 -0.76; H 1.97 -2.44 -0.89; Br 0.03 -2.95 1.34; H 0.83 -2.02 0.09"}]}], "rates": {"°C": [100, 200, 300, 400], "log10_rate_constant_cm3_per_molecule_and_s": {"ωB97M-V": [-23.7, -21.4, -19.9, -18.8], "PW6B95-D3(BJ)": [-22.9, -20.8, -19.4, -18.4], "PBE0-D3(BJ)": [-21.4, -19.6, -18.4, -17.5], "r²SCAN-D4": [-20.6, -19.0, -17.9, -17.1], "CCSD(T)": [-24.3, -21.9, -20.3, -19.1], "range": [3.7, 2.9, 2.4, 2.0]}, "ωB97M-V_log10_chance_per_collision": [-14.2, -11.9, -10.5, -9.4], "ωB97M-V_limited_at_300_°C_by": "a saddle", "ωB97M-V_tunnelling_factor_at_the_highest_saddle": [2.2, 1.6, 1.4, 1.3]}, "run_times": ["search over shapes, conformers and spins, with the learned potential OrbMol-v2, 4 runs (2 to 17 atoms): 9 to 50 s each on 4 vCPUs (AMD EPYC, Intel Xeon).", "ωB97X-D3(BJ) relaxations and vibrations, and single points in four functionals, in PySCF, 2 runs (14 to 17 atoms): 384 to 412 s each on 8 vCPUs (AMD EPYC).", "ωB97X-D3(BJ) relaxations and vibrations, and single points in four functionals, in PySCF, 2 runs (2 to 5 atoms): 10 to 15 s each on 4 vCPUs (AMD EPYC).", "search for a reaction's path, with the learned potential OrbMol-v2, 2 runs (19 atoms): 338 to 640 s each on 16 vCPUs (AMD EPYC, Intel Xeon).", "ωB97X-D3(BJ) saddle search and vibrations, and single points in four functionals, in PySCF (19 atoms): 1,431 s on 8 vCPUs (AMD EPYC).", "CCSD(T) in a triple-zeta basis, and MP2 in that and a quadruple-zeta one, in PySCF (19 atoms): 2,426 s on 32 vCPUs (AMD EPYC).", "CCSD(T) in a triple-zeta basis, and MP2 in that and a quadruple-zeta one, in PySCF, 2 runs (14 to 17 atoms): 1,463 to 2,227 s each on 16 vCPUs (AMD EPYC, Intel Xeon).", "CCSD(T) in a triple-zeta basis, and MP2 in that and a quadruple-zeta one, in PySCF, 2 runs (2 to 5 atoms): 6 to 7 s each on 4 vCPUs (AMD EPYC)."]}